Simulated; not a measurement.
{"formula": "Nb6InSi", "space_group": "Pm-3", "property": "Bader charges", "method": {"name": "r²SCAN, with Bader's analysis of the density", "program": "our DFT code", "known_error": "In our tests on over 100 crystals, our DFT code's and VASP's mean charges of an element differed by 0.01 e in the median, and by about 0.3 e at most, in perchlorates, where our DFT code's match a calculation with all the electrons."}, "notes": ["A Bader charge is not an oxidation state: in a salt it's usually smaller, and in an alloy it also counts how the atoms share the space.", "Our own script averages the atoms' charges, and gives any maximum of the density on a bond between two like atoms of a non-metal or metalloid to those atoms.", "Electrons between the atoms, as in an electride, count as an atom's unless the density has a maximum there."], "values": {"mean_charges_e": {"Nb": 0.33, "In": -0.83, "Si": -1.18}, "mean_basin_volumes_Å3": {"Nb": 17.0, "In": 20.2, "Si": 19.2}}, "structure": {"cell": {"a": 5.206}, "sites": [["Nb", "6f", 0.2599, 0, 0.5], ["In", "1a", 0, 0, 0], ["Si", "1b", 0.5, 0.5, 0.5]], "relaxed_in": "r²SCAN", "starting_structure": "a guess, made by putting other elements into a structure that a learned potential had relaxed, and scaling its cell"}, "ground_state": {"method": "r²SCAN", "program": "our DFT code", "energy_above_hull_meV_per_atom": 81, "magnetic_order": "none"}, "run_times": {"this_property": ["Our DFT code, r²SCAN single point with Bader charges (8 atoms, 686 k-points): 14 s on 4 vCPUs (AMD EPYC)."]}}